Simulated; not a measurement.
{"series": "Core-level shifts of Ir in wurtzite GaN", "what_changes": "its site, its partner and the charge", "about": "These values are gathered from the members' own records, and the series may have further members that aren't given here. A pair of members is compared in the methods that have both. The methods disagree on it if two put it in opposite orders, each by more than any stated margin, and it's otherwise too close to tell if one is within that margin. Signs are counted likewise. A percentage is null where the mean size is within the margin. Agreement between methods doesn't show that they're right.", "quantities": [{"quantity": "its Ir 4f shift, against the line of Ir_i(+1) in the same crystal, in eV", "methods_and_checks": ["Each is a ΔSCF shift in VASP, with a whole core hole, on r²SCAN's structure in a cell of 156 sites, and is positive for a higher binding energy. A small v is a vacancy. This method missed its lab check: r²SCAN's shifts of hosts' atoms were a mean 56% off those measured for the same bonds at surfaces, at interfaces and in films, mostly too large at charged defects and too small at neutral ones, and its shifts of guests were 89% off. That of Si–H in silicon had the wrong sign, and no metal's line was checked. Ir's PAW file holds its 5s and 5p shells frozen. It wasn't tested, but in our tests on gas molecules such files made W's and Pt's 4f shifts 31 and 4% larger than all-electron ΔSCF's in PySCF."], "members": [{"member": "Ir_Ga(+2)", "note": "The Ir has 4 N at 1.93 to 1.98 Å.", "r²SCAN": 2.81, "HSE06": 3.26, "PBEsol": 2.55}, {"member": "Ir_i(+3)", "note": "The Ir has 6 N at 2.17 to 2.22 Å and 6 Ga at 2.33 to 2.78 Å.", "r²SCAN": 2.23, "HSE06": 2.53, "PBEsol": 2.14}, {"member": "Ir_i(-1)", "note": "The Ir has 3 N at 2.10 to 2.49 Å and 5 Ga at 2.19 to 2.54 Å.", "r²SCAN": -2.88, "HSE06": -3.11, "PBEsol": -2.68}], "agreement": {"margin": 0.1, "all methods": {"on_each_member's_sign": {"agree": 3, "disagree": 0}, "on_each_pair's_order": {"agree": 3, "disagree": 0}}, "HSE06 against r²SCAN": {"on_each_member's_sign": {"agree": 3, "disagree": 0}, "on_each_pair's_order": {"agree": 3, "disagree": 0}, "mean_difference": 0.173, "mean_absolute_difference_as_percent_of_the_mean_size": 12.4, "mean_absolute_difference_in_changes_between_members_as_percent_of_their_mean_size": 12.0}, "PBEsol against r²SCAN": {"on_each_member's_sign": {"agree": 3, "disagree": 0}, "on_each_pair's_order": {"agree": 3, "disagree": 0}, "mean_difference": -0.05, "mean_absolute_difference_as_percent_of_the_mean_size": 6.9, "mean_absolute_difference_in_changes_between_members_as_percent_of_their_mean_size": 8.1}}}]}